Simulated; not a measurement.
{"material": "R-3m PdCoO₂(01-15) on P4/nmm LaOF(101)", "family": "metals on semiconductors and insulators", "design": {"substrate": "LaOF", "film": "PdCoO2", "fit": 1}, "method": "One abrupt interface between two stoichiometric slabs in vacuum, at 0 K, with the film strained to the substrate. Indices are on the axes of each space group's standard setting. Each crystal was relaxed beforehand in r²SCAN+rVV10 in VASP. The learned potential PET-MAD ranked its faces and endings, and with D3 chose the arrangement, and but for magnetic metals and some other magnets set the film's thinning and inner displacements and each slab's far face, which DFT holds as they are. r²SCAN+rVV10 in our DFT code (PAW, 480 eV, dipole correction) relaxed up to 6 Å on each side of the interface, and the same atoms of each slab alone, for up to three pairs of endings. The values are those of the pair with the highest work of separation less the cost of its two cuts, which is the potential's less what the bare slabs gain in DFT. Band edges are those of the unstrained bulk crystals in HSE06, plus any spin–orbit shift from r²SCAN in VASP, lined up by the atoms' potentials in each slab's middle, and followed to the interface along any field there.", "check_against_measurements": {"summary": "The barriers were compared with published measurements on 249 pairs, whatever face was measured and with a pair's two barriers related by its measured gap, and were 0.45 eV off for electrons and 0.53 for holes (root mean square), with the largest misses on wide gaps. Their differences between two substrates under one metal beat predicting none, though for electrons only narrowly without the gaps of over 5 eV, but those between two metals on one substrate didn't: they were 0.44 eV off against 0.38, though 70% of those measured at 0.2 eV or more had the right sign. The works were compared with those of 62 pairs, mostly from liquid drops on ceramics or glass and then raised by 28% (the median by which the solid metals' calculated surface energies exceed their liquids' measured surface tensions), and were 0.76 J/m² too high on average, most of all on nitrides, SiC and diamond, and their differences were worse than predicting none (1.04 against 0.54 J/m²). The dipole is unchecked. Where two metals' barriers were calculated to differ by 0.65 eV or more, the measured difference was typically a third of that, so a ranking of metals is the calculation's, and may not hold in real contacts. The 25 electron barriers that were calculated at 0.6 eV or less, with 1.5 eV or more for holes, were 0.5 eV too low on average. About a fifth of the library was added after this comparison: most of its magnets, ordered alloys and semimetals, every crystal of over 24 atoms, and those with Pr, Nd or a noble gas. Eleven electron barriers with those metals, seven of them Cr's, were then 0.77 eV off, or 0.43 without Cr on BN, which was 2.2 eV too low. Three more were stopped unfinished.", "properties": {"electron barrier": {"bar": "missed, with an error in a change of substrate of 0.63 eV, against a bar of 0.40 and 1.31 for predicting no change", "least_change_taken_as_resolved": "0.65 eV"}, "hole barrier": {"bar": "missed, with an error in a change of substrate of 0.80 eV, against a bar of 0.40 and 1.71 for predicting no change", "least_change_taken_as_resolved": "0.8 eV"}}, "failed": {"a barrier's change between two metals on one substrate": "an error of 0.44 eV, against a bar of 0.40 and 0.38 for predicting no change", "work of separation": "an error in a change of 1.04 J/m², against a bar of 0.45 and 0.54 for predicting no change"}}, "known_limit": "Against measurements of liquid metals on crystals with a gap, this method's works of separation did worse than predicting no change. They are those of ideal, clean faces, and can be many times the measured ones, above all on diamond, SiC and nitrides.", "warnings": ["Nothing tests how far the two crystals would react in time, or whether this interface could be grown. Other faces, endings or oxygen contents can give very different values."], "substrate": {"formula": "LaOF", "space_group": "P4/nmm", "lattice_lengths_A": [4.059, 4.059, 5.797], "face": "(101)", "cells_in_the_ending": 1, "outer_planes_before_relaxing": "OF, La₂ at 0.8 Å, OF at 1.7 Å", "on_the_relaxed_bare_face": "each element's outermost atom lies at a depth of 0.0 Å for O, 0.0 Å for F and 0.7 Å for La", "hse06_gap_eV": 6.39, "r2scan_rvv10_gap_without_spin_orbit_coupling_eV": 5.02, "spin_orbit_coupling_included": true, "bare_ionisation_energy_eV": 6.68, "bare_electron_affinity_eV": 0.29}, "film": {"formula": "PdCoO2", "space_group": "R-3m", "lattice_lengths_A": [2.817, 2.817, 17.74], "face": "(01-15)", "cells_in_the_ending": 1, "outer_planes_before_relaxing": "CoO₂, Pd at 1.1 Å, CoO₂ at 2.1 Å", "on_the_relaxed_bare_face": "each element's outermost atom lies at a depth of 0.0 Å for O, 0.2 Å for Co and 1.2 Å for Pd", "note": "The lattice lengths are the unstrained crystal's, and the bare levels the strained film's.", "bare_work_function_eV": 5.71}, "fit": "3 cells of PdCoO₂(01-15) on 2 of LaOF(101), with [3-411] along [010], in 57.4 Å² and 144 atoms; the film is strained by −1.8% and −3.5% in the plane and +2.6% along its normal", "values": {"electron_barrier_eV": 4.67, "hole_barrier_eV": 1.72, "work_of_separation_J_per_m2": 1.31, "shortest_distance_across_A": 1.86, "interface_dipole_eV": 0.75}, "standard_errors": {}, "definitions": {"electron_barrier_eV": "The substrate's conduction edge less the Fermi level.", "hole_barrier_eV": "The Fermi level less the substrate's valence edge.", "work_of_separation_J_per_m2": "The energy to part the interface into two relaxed slabs, with the film still strained.", "shortest_distance_across_A": "The shortest distance between an atom of the substrate and one of the film.", "interface_dipole_eV": "How far joining raises the film's levels against the substrate's, from where a common vacuum level puts them."}, "search": ["the learned potential PET-MAD, with D3's dispersion, relaxed 32 placings of 2 pairs of endings, and has a work of separation of 1.33 J/m² for this one", "LaOF ends, before relaxing and in one cell of its face, in OF, La₂ at 0.8 Å, OF at 1.7 Å", "PdCoO₂ ends, before relaxing and in one cell of its face, in CoO₂, Pd at 1.1 Å, CoO₂ at 2.1 Å"], "other_endings": ["in the same DFT with PdCoO₂ ending in Pd, CoO₂ at 1.0 Å, Pd at 2.0 Å, CoO₂ at 3.0 Å, which ranks 0.05 J/m² behind: electron barrier 3.47 eV, hole barrier 2.92 eV, dipole +0.43 eV and work of separation 1.25 J/m², with a bare work function of 4.18 eV for PdCoO₂ and Co–O nearest across (its joined cell's furthest atom, of O, moved 0.35 Å)"], "bonding": "shortest distance across 1.86 Å (Co–O, the film's atom first); contacts within 1.17 times their covalent radii and 0.7 Å of both atoms' shortest: Co–O 1.7 per nm² at 1.86 Å, Co–F 1.7 per nm² at 1.96 Å, O–La 8.7 per nm² at 2.57–3.15 Å, Co–La 1.7 per nm² at 3.22 Å", "structure": {"cell_A": [[-8.117, 0.0, 0.0], [-4.059, -7.077, 0.0], [0.0, 0.0, 44.8]], "symbols": "O F La La O F O F La La O F O F La La O F O F La La O F O F La La O F O F La La O F O F La La O F O F La La O F O F La La O F O F La La O F O F La La O F O F La La O F Pd O Co O Pd O Co O Pd O Co O Pd O Co O Pd O Co O Pd O Co O Pd O Co O Pd O Co O Pd O Co O Pd O Co O Pd O Co O Pd O Co O Pd O Co O Pd O Co O Pd O Co O Pd O Co O Pd O Co O Pd O Co O", "substrate_atoms": 72, "positions_from_the_learned_potential_A": [[-6.09, -5.75, 6.83], [-8.11, -2.17, 6.85], [-8.11, -6.72, 7.51], [-6.09, -3.56, 7.72], [-8.12, -4.58, 8.47], [-6.09, -1.02, 8.5], [-6.09, -3.41, 10.09], [-8.11, -6.93, 10.07], [-8.12, -4.42, 10.82], [-6.09, -1.22, 11.04], [-8.12, -2.23, 11.77], [-6.09, -5.77, 11.77], [-6.09, -1.07, 13.43], [-8.12, -4.61, 13.43], [-8.12, -2.1, 14.15], [-6.09, -5.96, 14.38], [-8.12, -6.98, 15.1], [-6.09, -3.44, 15.1], [-6.09, -5.82, 16.76], [-8.12, -2.28, 16.76], [-8.12, -6.85, 17.48], [-6.09, -3.63, 17.7], [-8.12, -4.66, 18.42], [-6.09, -1.12, 18.42], [-6.09, -3.49, 20.08], [-8.12, -7.03, 20.08], [-8.12, -4.5, 20.84], [-6.1, -1.3, 21.04], [-8.12, -2.3, 21.76], [-6.04, -5.88, 21.77], [-6.06, -1.17, 23.36], [-8.04, -4.69, 23.28], [-8.09, -2.17, 24.22], [-6.06, -6.0, 24.43], [-8.17, -6.92, 24.93], [-6.01, -3.51, 24.87], [-10.15, -5.75, 6.83], [-4.05, -2.17, 6.85], [-4.06, -6.72, 7.51], [-10.15, -3.56, 7.72], [-4.06, -4.58, 8.47], [-2.03, -1.02, 8.5], [-2.03, -3.41, 10.09], [-4.06, -6.93, 10.07], [-4.06, -4.42, 10.82], [-2.03, -1.22, 11.04], [-4.06, -2.23, 11.77], [-10.15, -5.77, 11.77], [-2.03, -1.07, 13.43], [-4.06, -4.61, 13.43], [-4.06, -2.1, 14.15], [-10.15, -5.96, 14.38], [-4.06, -6.98, 15.1], [-2.03, -3.44, 15.1], [-10.15, -5.82, 16.76], [-4.06, -2.28, 16.76], [-4.06, -6.85, 17.48], [-10.15, -3.63, 17.7], [-4.06, -4.66, 18.42], [-2.03, -1.12, 18.42], [-2.03, -3.49, 20.08], [-4.06, -7.03, 20.08], [-4.06, -4.51, 20.82], [-2.03, -1.3, 21.11], [-4.07, -2.33, 21.77], [-10.16, -5.87, 21.73], [-2.08, -1.2, 23.46], [-4.02, -4.65, 23.37], [-4.11, -2.18, 24.16], [-10.24, -6.09, 24.31], [-4.06, -7.04, 24.92], [-9.92, -3.75, 24.88], [-6.02, -3.66, 37.97], [-2.94, -3.43, 37.33], [-8.0, -6.37, 37.09], [-7.54, -4.54, 36.98], [-4.23, -4.19, 36.03], [-7.84, -6.28, 35.23], [-7.42, -4.47, 35.07], [-5.64, -5.02, 34.88], [-3.78, -2.36, 34.01], [-7.35, -4.42, 33.17], [-5.57, -4.97, 32.99], [-5.15, -3.16, 32.82], [-8.7, -5.23, 31.96], [-5.5, -4.93, 31.1], [-5.08, -3.12, 30.93], [-3.3, -3.67, 30.77], [-6.87, -5.73, 29.9], [-5.02, -3.08, 29.03], [-3.23, -3.62, 28.86], [-2.83, -1.82, 28.78], [-6.43, -3.92, 27.86], [-3.14, -3.5, 26.99], [-8.15, -6.52, 26.78], [-7.75, -4.7, 26.6], [-7.37, -1.3, 37.97], [-4.3, -1.07, 37.33], [-9.35, -4.01, 37.09], [-8.9, -2.19, 36.98], [-5.58, -1.83, 36.03], [-9.19, -3.92, 35.23], [-8.77, -2.11, 35.07], [-7.0, -2.66, 34.88], [-5.13, -0.0, 34.01], [-8.7, -2.07, 33.17], [-6.93, -2.61, 32.99], [-6.5, -0.8, 32.82], [-1.94, -2.87, 31.96], [-6.85, -2.56, 31.1], [-6.42, -0.75, 30.93], [-4.66, -1.31, 30.77], [-8.21, -3.37, 29.9], [-6.34, -0.7, 29.03], [-4.58, -1.26, 28.87], [-8.22, -6.52, 28.68], [-7.73, -1.52, 27.9], [-4.46, -1.25, 27.0], [-9.51, -4.08, 26.81], [-9.05, -2.28, 26.69], [-4.67, -6.02, 37.97], [-9.71, -5.79, 37.33], [-2.58, -1.65, 37.09], [-6.19, -6.9, 36.98], [-10.99, -6.55, 36.03], [-2.43, -1.56, 35.23], [-6.07, -6.83, 35.07], [-0.23, -0.3, 34.88], [-10.55, -4.72, 34.01], [-5.99, -6.78, 33.17], [-0.16, -0.25, 32.99], [-3.8, -5.52, 32.82], [-3.29, -0.51, 31.96], [-8.19, -0.2, 31.11], [-3.71, -5.47, 30.92], [-10.06, -6.02, 30.74], [-1.45, -1.01, 29.94], [-3.64, -5.42, 29.03], [-9.99, -5.97, 28.83], [-9.56, -4.17, 28.67], [-5.04, -6.23, 27.9], [-9.93, -5.92, 26.91], [-2.64, -1.71, 26.97], [-6.36, -7.02, 26.71]], "relaxed_positions_A": [[-6.09, -5.75, 6.83], [-8.11, -2.17, 6.85], [-8.11, -6.72, 7.51], [-6.09, -3.56, 7.72], [-8.12, -4.58, 8.47], [-6.09, -1.02, 8.5], [-6.09, -3.41, 10.09], [-8.11, -6.93, 10.07], [-8.12, -4.42, 10.82], [-6.09, -1.22, 11.04], [-8.12, -2.23, 11.77], [-6.09, -5.77, 11.77], [-6.09, -1.07, 13.43], [-8.12, -4.61, 13.43], [-8.12, -2.1, 14.15], [-6.09, -5.96, 14.38], [-8.12, -6.98, 15.1], [-6.09, -3.44, 15.1], [-6.09, -5.82, 16.76], [-8.12, -2.28, 16.76], [-8.12, -6.85, 17.48], [-6.09, -3.63, 17.7], [-8.12, -4.66, 18.42], [-6.09, -1.12, 18.42], [-6.09, -3.49, 20.08], [-8.12, -7.03, 20.08], [-8.12, -4.52, 20.82], [-6.09, -1.3, 21.01], [-8.12, -2.3, 21.76], [-6.04, -5.9, 21.78], [-6.06, -1.18, 23.38], [-8.04, -4.71, 23.29], [-8.09, -2.2, 24.17], [-6.05, -6.02, 24.36], [-8.17, -6.91, 24.97], [-6.0, -3.55, 24.93], [-10.15, -5.75, 6.83], [-4.05, -2.17, 6.85], [-4.06, -6.72, 7.51], [-10.15, -3.56, 7.72], [-4.06, -4.58, 8.47], [-2.03, -1.02, 8.5], [-2.03, -3.41, 10.09], [-4.06, -6.93, 10.07], [-4.06, -4.42, 10.82], [-2.03, -1.22, 11.04], [-4.06, -2.23, 11.77], [-10.15, -5.77, 11.77], [-2.03, -1.07, 13.43], [-4.06, -4.61, 13.43], [-4.06, -2.1, 14.15], [-10.15, -5.96, 14.38], [-4.06, -6.98, 15.1], [-2.03, -3.44, 15.1], [-10.15, -5.82, 16.76], [-4.06, -2.28, 16.76], [-4.06, -6.85, 17.48], [-10.15, -3.63, 17.7], [-4.06, -4.66, 18.42], [-2.03, -1.12, 18.42], [-2.03, -3.49, 20.08], [-4.06, -7.03, 20.08], [-4.06, -4.52, 20.8], [-2.03, -1.3, 21.06], [-4.06, -2.33, 21.77], [-10.17, -5.88, 21.75], [-2.07, -1.2, 23.48], [-4.04, -4.66, 23.37], [-4.12, -2.21, 24.13], [-10.25, -6.1, 24.29], [-4.06, -7.05, 24.96], [-9.93, -3.77, 24.92], [-6.0, -3.63, 37.96], [-2.92, -3.39, 37.32], [-7.98, -6.34, 37.08], [-7.52, -4.51, 36.97], [-4.21, -4.15, 36.02], [-7.82, -6.25, 35.22], [-7.4, -4.43, 35.06], [-5.62, -4.98, 34.87], [-3.76, -2.33, 34.0], [-7.33, -4.39, 33.16], [-5.55, -4.94, 32.98], [-5.13, -3.13, 32.81], [-8.68, -5.19, 31.95], [-5.48, -4.9, 31.09], [-5.06, -3.09, 30.92], [-3.29, -3.64, 30.77], [-6.86, -5.7, 29.9], [-5.01, -3.05, 29.03], [-3.23, -3.59, 28.86], [-2.82, -1.79, 28.77], [-6.44, -3.9, 27.86], [-3.16, -3.5, 27.0], [-8.14, -6.49, 26.78], [-7.77, -4.68, 26.64], [-7.35, -1.27, 37.96], [-4.28, -1.04, 37.32], [-9.33, -3.98, 37.08], [-8.88, -2.15, 36.97], [-5.56, -1.8, 36.02], [-9.17, -3.89, 35.22], [-8.75, -2.08, 35.06], [-6.98, -2.62, 34.87], [-5.11, 0.03, 34.0], [-8.68, -2.03, 33.16], [-6.91, -2.58, 32.98], [-6.48, -0.77, 32.81], [-1.92, -2.83, 31.95], [-6.84, -2.54, 31.09], [-6.41, -0.72, 30.92], [-4.64, -1.28, 30.77], [-8.2, -3.34, 29.89], [-6.34, -0.68, 29.04], [-4.58, -1.24, 28.87], [-8.22, -6.5, 28.7], [-7.74, -1.5, 27.91], [-4.49, -1.23, 27.01], [-9.52, -4.05, 26.82], [-9.07, -2.26, 26.7], [-4.64, -5.99, 37.96], [-9.69, -5.75, 37.32], [-2.56, -1.62, 37.08], [-6.17, -6.87, 36.97], [-10.97, -6.51, 36.02], [-2.41, -1.53, 35.22], [-6.05, -6.79, 35.06], [-0.21, -0.26, 34.87], [-10.53, -4.69, 34.0], [-5.97, -6.75, 33.16], [-0.14, -0.22, 32.98], [-3.78, -5.49, 32.81], [-3.27, -0.47, 31.95], [-8.18, -0.17, 31.09], [-3.7, -5.44, 30.92], [-10.04, -5.99, 30.75], [-1.44, -0.98, 29.92], [-3.63, -5.4, 29.04], [-9.98, -5.95, 28.83], [-9.56, -4.14, 28.68], [-5.04, -6.21, 27.91], [-9.94, -5.9, 26.92], [-2.67, -1.69, 26.95], [-6.36, -7.0, 26.72]], "largest_force_eV_per_A": 0.023}, "run_times": ["structure search with the learned potential PET-MAD and D3 (144 atoms): 258 s on 16 vCPUs (Intel Xeon).", "r²SCAN+rVV10 potentials and edges of a bulk crystal in our DFT code (6 atoms): 4 s on 16 vCPUs (AMD EPYC).", "HSE06 band edges of a bulk crystal in our DFT code (6 atoms): 8 s on 16 vCPUs (AMD EPYC).", "r²SCAN+rVV10 relaxation of a slab in our DFT code, 5 runs (72 to 144 atoms): 34 to 639 s each on 16 vCPUs (AMD EPYC, Intel Xeon).", "r²SCAN+rVV10 single point of a slab in our DFT code, 2 runs (144 atoms): 458 to 467 s each on 60 vCPUs (AMD EPYC).", "r²SCAN+rVV10 single point of a slab in our DFT code, 3 runs (72 atoms): 74 to 263 s each on 16 vCPUs (AMD EPYC, Intel Xeon)."]}